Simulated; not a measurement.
{"material": "R3m BaTiO₃(11-20) on C2/c ZrMo₂O₈(001)", "family": "junctions of semiconductors and insulators", "design": {"substrate": "ZrMo2O8", "film": "BaTiO3 R3m", "fit": 1}, "method": "One abrupt interface between two stoichiometric slabs in vacuum, at 0 K, with the film strained to the substrate. Indices are on the axes of each space group's standard setting. Each crystal was relaxed beforehand in r²SCAN+rVV10 in VASP. The learned potential PET-MAD ranked its faces and endings, and with D3 chose the arrangement, and but for magnetic metals and some other magnets set the film's thinning and inner displacements and each slab's far face, which DFT holds as they are. r²SCAN+rVV10 in our DFT code (PAW, 480 eV, dipole correction) relaxed up to 6 Å on each side of the interface, and the same atoms of each slab alone, for up to three pairs of endings. The values are those of the pair with the highest work of separation less the cost of its two cuts, which is the potential's less what the bare slabs gain in DFT. Band edges are those of the unstrained bulk crystals in HSE06, plus any spin–orbit shift from r²SCAN in VASP, lined up by the atoms' potentials in each slab's middle, and followed to the interface along any field there.", "check_against_measurements": {"summary": "The valence offsets were compared with published measurements on 103 pairs, whatever face was measured, and the conduction offsets on 40, many of them derived from measured gaps. They were 0.91 and 0.93 eV off (root mean square). Half of the valence offsets were within 0.38 eV, but 19 missed by over 1 eV, and the worst by 3.9 eV. Sorted afterwards, those with a face that is said to be made neutral by a partly filled plane, or with a warning of a field, did no better than predicting no change, and those with a gap of over 6 eV were about 1.2 eV off. The work and the dipole are unchecked. About a fifth of the library was added after this comparison: most of its magnets, ordered alloys and semimetals, every crystal of over 24 atoms, and those with Pr, Nd or a noble gas.", "properties": {"valence offset": {"bar": "missed, with a mean error in a change of 0.92 eV, against a bar of 0.35 and 1.76 for predicting no change", "least_change_taken_as_resolved": "0.95 eV"}, "conduction offset": {"bar": "missed, with a mean error in a change of 0.70 eV, against a bar of 0.35 and 1.42 for predicting no change", "least_change_taken_as_resolved": "0.95 eV"}}}, "warnings": ["Nothing tests how far the two crystals would react in time, or whether this interface could be grown. Other faces, endings or oxygen contents can give very different values."], "caution": "Some of these results are doubtful; see the notes after them.", "substrate": {"formula": "ZrMo2O8", "space_group": "C2/c", "lattice_lengths_A": [11.479, 7.852, 7.46], "face": "(001)", "cells_in_the_ending": 1, "outer_planes_before_relaxing": "O₂, O₂ at 0.8 Å, ZrMo₂ at 1.2 Å, O₂ at 1.6 Å", "on_the_relaxed_bare_face": "each element's outermost atom lies at a depth of 0.0 Å for O, 1.2 Å for Zr and 1.3 Å for Mo", "hse06_gap_eV": 4.33, "r2scan_rvv10_gap_without_spin_orbit_coupling_eV": 3.3, "spin_orbit_coupling_included": true, "bare_ionisation_energy_eV": 9.1, "bare_electron_affinity_eV": 4.77}, "film": {"formula": "BaTiO3", "space_group": "R3m", "lattice_lengths_A": [5.654, 5.654, 6.944], "face": "(11-20)", "cells_in_the_ending": 1, "outer_planes_before_relaxing": "O, BaTiO at 1.4 Å, O₂ at 2.8 Å (the cut goes through a plane of O₂, and leaves it partly filled, with O)", "on_the_relaxed_bare_face": "each element's outermost atom lies at a depth of 0.0 Å for O, 1.1 Å for Ba and 1.2 Å for Ti", "note": "The lattice lengths are the unstrained crystal's, and the bare levels the strained film's.", "hse06_gap_eV": 3.67, "r2scan_rvv10_gap_without_spin_orbit_coupling_eV": 2.6, "spin_orbit_coupling_included": true, "bare_ionisation_energy_eV": 7.08, "bare_electron_affinity_eV": 3.41}, "fit": "2 cells of BaTiO₃(11-20) on 1 of ZrMo₂O₈(001), with [0001] along [1-10], in 45.1 Å² and 136 atoms; the film is strained by +1.3% and −1.9% in the plane and +1.1% along its normal", "values": {"valence_offset_eV": 1.33, "conduction_offset_eV": 0.67, "work_of_separation_J_per_m2": 1.14, "shortest_distance_across_A": 2.0, "interface_dipole_eV": -0.69, "alignment": "staggered (type II), with the lower conduction edge in ZrMo₂O₈ and the higher valence edge in BaTiO₃"}, "standard_errors": {}, "definitions": {"valence_offset_eV": "The film's valence edge less the substrate's.", "conduction_offset_eV": "The film's conduction edge less the substrate's.", "work_of_separation_J_per_m2": "The energy to part the interface into two relaxed slabs, with the film still strained.", "shortest_distance_across_A": "The shortest distance between an atom of the substrate and one of the film.", "interface_dipole_eV": "How far joining raises the film's levels against the substrate's, from where a common vacuum level puts them."}, "search": ["the learned potential PET-MAD, with D3's dispersion, relaxed 32 placings, and has a work of separation of 1.24 J/m² for this one", "ZrMo₂O₈ ends, before relaxing and in one cell of its face, in O₂, O₂ at 0.8 Å, ZrMo₂ at 1.2 Å, O₂ at 1.6 Å", "BaTiO₃ ends, before relaxing and in one cell of its face, in O, BaTiO at 1.4 Å, O₂ at 2.8 Å (the cut goes through a plane of O₂, and leaves it partly filled, with O)"], "other_endings": [], "bonding": "shortest distance across 2.00 Å (O–Zr, the film's atom first); contacts within 1.17 times their covalent radii and 0.7 Å of both atoms' shortest: O–Zr 2.2 per nm² at 2.00 Å, Ti–O 2.2 per nm² at 2.14 Å, Ba–O 6.7 per nm² at 2.59–2.92 Å", "structure": {"cell_A": [[6.954, 0.0, 0.0], [2.52, 6.481, 0.0], [0.0, 0.0, 51.84]], "symbols": "O O O O Mo Zr Mo O O O O O O O O Mo Zr Mo O O O O O O O O Mo Zr Mo O O O O O O O O Mo Zr Mo O O O O O O O O Mo Zr Mo O O O O O O O O Mo Zr Mo O O O O O Ba Ti O O O Ba Ti O O O Ba Ti O O O Ba Ti O O O Ba Ti O O O Ba Ti O O O Ba Ti O O O Ba Ti O O O Ba Ti O O O Ba Ti O O O Ba Ti O O O Ba Ti O O O Ba Ti O O O Ba Ti O O", "substrate_atoms": 66, "positions_from_the_learned_potential_A": [[4.47, 0.0, 6.55], [7.08, 1.48, 6.72], [5.86, 3.84, 7.5], [8.52, 4.08, 7.33], [5.73, 6.42, 7.79], [8.94, 6.14, 7.78], [7.24, 2.9, 7.82], [4.04, 5.75, 7.52], [2.8, 1.54, 8.17], [7.09, 5.94, 8.99], [6.6, 1.32, 9.03], [7.4, 3.37, 9.77], [2.42, 5.29, 9.81], [3.98, 3.04, 10.4], [5.2, 5.46, 10.59], [6.64, 1.82, 10.92], [7.31, 5.13, 10.96], [3.69, 4.6, 10.96], [5.27, 0.74, 11.22], [0.99, 0.94, 11.52], [6.47, 3.33, 12.01], [2.0, 4.55, 12.12], [4.19, 4.44, 12.9], [6.68, 5.66, 13.01], [2.69, 1.52, 13.56], [5.38, 1.75, 13.83], [2.48, 4.36, 14.04], [5.84, 3.8, 14.09], [4.01, 0.65, 14.14], [7.92, 3.49, 14.34], [9.11, 5.92, 14.62], [3.81, 3.69, 15.16], [5.85, 5.58, 15.28], [4.01, 1.17, 16.05], [6.05, 3.05, 16.17], [0.75, 0.83, 16.72], [1.94, 3.25, 16.99], [5.84, 6.09, 17.19], [4.02, 2.94, 17.24], [7.38, 2.38, 17.29], [4.48, 4.99, 17.5], [7.17, 5.22, 17.77], [3.18, 1.09, 18.32], [5.67, 2.3, 18.43], [0.9, 2.19, 19.21], [3.39, 3.41, 19.32], [9.04, 5.82, 19.83], [4.76, 5.97, 20.22], [6.14, 2.04, 20.35], [2.54, 1.59, 20.33], [3.36, 4.91, 20.46], [4.61, 1.17, 20.69], [5.8, 3.57, 20.95], [0.59, 1.43, 21.45], [2.72, 3.26, 21.62], [3.25, 5.41, 22.32], [2.67, 0.7, 23.0], [7.22, 5.21, 22.69], [5.6, 1.32, 23.3], [2.43, 3.89, 23.45], [0.63, 0.78, 23.6], [4.3, 0.12, 23.58], [7.93, 2.93, 23.65], [3.54, 2.98, 24.37], [2.33, 5.44, 24.46], [6.9, 6.36, 25.34], [7.2, 1.39, 45.29], [4.92, 2.21, 44.22], [1.25, 2.08, 44.06], [7.45, 3.94, 44.16], [7.29, 1.45, 42.64], [2.77, 3.12, 42.73], [7.3, 3.84, 41.24], [3.73, 3.78, 41.3], [5.0, 2.26, 41.29], [2.72, 3.09, 39.88], [7.31, 1.47, 39.81], [4.91, 2.21, 38.42], [1.35, 2.15, 38.42], [7.38, 3.88, 38.42], [7.31, 1.47, 37.02], [2.72, 3.09, 36.96], [7.28, 3.83, 35.56], [3.72, 3.77, 35.56], [5.02, 2.26, 35.56], [2.72, 3.09, 34.17], [7.31, 1.47, 34.1], [4.91, 2.21, 32.7], [1.35, 2.15, 32.7], [7.38, 3.88, 32.7], [7.3, 1.45, 31.34], [2.71, 3.06, 31.21], [7.27, 3.83, 29.86], [3.73, 3.79, 29.8], [4.99, 2.24, 29.86], [2.72, 3.08, 28.37], [7.22, 1.43, 28.4], [4.93, 2.21, 26.79], [1.32, 2.09, 27.12], [7.39, 3.82, 26.98], [0.56, 1.29, 25.6], [4.99, 4.63, 45.29], [2.7, 5.45, 44.22], [5.99, 5.33, 44.06], [2.71, 0.7, 44.16], [5.07, 4.69, 42.64], [7.5, 6.36, 42.73], [2.56, 0.6, 41.24], [5.95, 0.54, 41.3], [2.78, 5.5, 41.29], [7.46, 6.33, 39.88], [5.09, 4.71, 39.81], [2.69, 5.45, 38.42], [6.09, 5.4, 38.42], [2.65, 0.64, 38.42], [5.09, 4.71, 37.02], [7.46, 6.33, 36.96], [2.54, 0.59, 35.56], [5.94, 0.53, 35.56], [2.8, 5.5, 35.56], [7.46, 6.33, 34.17], [5.09, 4.71, 34.1], [2.69, 5.45, 32.7], [6.09, 5.4, 32.7], [2.65, 0.64, 32.7], [5.08, 4.68, 31.35], [7.43, 6.3, 31.26], [2.55, 0.57, 29.88], [5.9, 0.54, 29.85], [2.77, 5.48, 29.87], [7.47, 6.32, 28.47], [5.07, 4.67, 28.52], [2.64, 5.44, 27.01], [5.99, 5.36, 26.98], [2.64, 0.7, 27.17], [4.89, 4.67, 25.89]], "relaxed_positions_A": [[4.47, 0.0, 6.55], [7.08, 1.48, 6.72], [5.86, 3.84, 7.5], [8.52, 4.08, 7.33], [5.73, 6.42, 7.79], [8.94, 6.14, 7.78], [7.24, 2.9, 7.82], [4.04, 5.75, 7.52], [2.8, 1.54, 8.17], [7.09, 5.94, 8.99], [6.6, 1.32, 9.03], [7.4, 3.37, 9.77], [2.42, 5.29, 9.81], [3.98, 3.04, 10.4], [5.2, 5.46, 10.59], [6.64, 1.82, 10.92], [7.31, 5.13, 10.96], [3.69, 4.6, 10.96], [5.27, 0.74, 11.22], [0.99, 0.94, 11.52], [6.47, 3.33, 12.01], [2.0, 4.55, 12.12], [4.19, 4.44, 12.9], [6.68, 5.66, 13.01], [2.69, 1.52, 13.56], [5.38, 1.75, 13.83], [2.48, 4.36, 14.04], [5.84, 3.8, 14.09], [4.01, 0.65, 14.14], [7.92, 3.49, 14.34], [9.11, 5.92, 14.62], [3.81, 3.69, 15.16], [5.85, 5.58, 15.28], [4.01, 1.17, 16.05], [6.05, 3.05, 16.17], [0.75, 0.83, 16.72], [1.94, 3.25, 16.99], [5.84, 6.09, 17.19], [4.02, 2.94, 17.24], [7.38, 2.38, 17.29], [4.48, 4.99, 17.5], [7.17, 5.22, 17.77], [3.18, 1.09, 18.32], [5.67, 2.3, 18.43], [0.9, 2.19, 19.21], [3.39, 3.41, 19.32], [9.03, 5.82, 19.83], [4.75, 5.98, 20.2], [6.15, 2.04, 20.35], [2.55, 1.59, 20.36], [3.35, 4.91, 20.47], [4.62, 1.18, 20.69], [5.8, 3.58, 20.94], [0.59, 1.45, 21.44], [2.7, 3.27, 21.6], [3.26, 5.42, 22.31], [2.68, 0.71, 22.97], [7.25, 5.25, 22.67], [5.61, 1.35, 23.3], [2.41, 3.92, 23.45], [0.64, 0.82, 23.63], [4.31, 0.15, 23.56], [7.91, 2.95, 23.64], [3.53, 2.99, 24.33], [2.3, 5.45, 24.45], [6.89, 6.37, 25.32], [7.16, 1.38, 45.28], [4.88, 2.2, 44.21], [1.21, 2.08, 44.05], [7.41, 3.93, 44.15], [7.25, 1.44, 42.63], [2.73, 3.11, 42.72], [7.26, 3.83, 41.23], [3.69, 3.77, 41.29], [4.96, 2.25, 41.28], [2.68, 3.08, 39.87], [7.27, 1.46, 39.8], [4.87, 2.2, 38.41], [1.31, 2.14, 38.41], [7.34, 3.87, 38.41], [7.27, 1.46, 37.01], [2.68, 3.08, 36.95], [7.24, 3.82, 35.55], [3.68, 3.77, 35.55], [4.98, 2.25, 35.55], [2.68, 3.08, 34.16], [7.27, 1.46, 34.09], [4.87, 2.2, 32.69], [1.31, 2.14, 32.69], [7.34, 3.87, 32.69], [7.26, 1.45, 31.31], [2.68, 3.06, 31.18], [7.24, 3.84, 29.86], [3.72, 3.79, 29.81], [4.95, 2.24, 29.83], [2.69, 3.08, 28.33], [7.21, 1.44, 28.39], [4.92, 2.22, 26.78], [1.33, 2.12, 27.14], [7.36, 3.82, 26.96], [0.58, 1.29, 25.57], [4.94, 4.62, 45.28], [2.66, 5.44, 44.21], [5.95, 5.32, 44.05], [2.67, 0.69, 44.15], [5.03, 4.68, 42.63], [7.46, 6.35, 42.72], [2.52, 0.59, 41.23], [5.9, 0.53, 41.29], [2.74, 5.49, 41.28], [7.42, 6.32, 39.87], [5.05, 4.7, 39.8], [2.65, 5.44, 38.41], [6.05, 5.39, 38.41], [2.61, 0.63, 38.41], [5.05, 4.7, 37.01], [7.42, 6.32, 36.95], [2.5, 0.58, 35.55], [5.9, 0.52, 35.55], [2.76, 5.49, 35.55], [7.42, 6.32, 34.16], [5.05, 4.7, 34.09], [2.65, 5.44, 32.69], [6.05, 5.39, 32.69], [2.61, 0.63, 32.69], [5.03, 4.67, 31.32], [7.39, 6.3, 31.23], [2.53, 0.57, 29.87], [5.88, 0.53, 29.84], [2.75, 5.48, 29.84], [7.46, 6.33, 28.44], [5.05, 4.67, 28.49], [2.63, 5.46, 27.02], [5.97, 5.36, 26.97], [2.62, 0.69, 27.15], [4.87, 4.68, 25.86]], "largest_force_eV_per_A": 0.077}, "notes_on_the_results": {"warnings": ["In the slab of BaTiO₃, the elements' potentials have shifted from the bulk's by amounts that differ by 0.25 eV, and their mean places its edges.", "BaTiO₃'s bare levels, and so the dipole, are those of its partly filled plane, and may be far from a real surface's. So may the line-up, where the crystals hardly bond.", "The joined cell has rearranged, moving an atom of O in ZrMo₂O₈ by 2.1 Å, and another search could end elsewhere.", "The crystals have begun to react or mix, and the values include that. These atoms have lost at least half of their shortest bonds to their own crystal, and are bonded to the other: 1 O of ZrMo₂O₈ (from Zr to Ti)."]}, "run_times": ["structure search with the learned potential PET-MAD and D3 (136 atoms): 524 s on 16 vCPUs (AMD EPYC).", "r²SCAN+rVV10 potentials and edges of a bulk crystal in our DFT code, 2 runs (5 to 22 atoms): 8 to 9 s each on 16 vCPUs (AMD EPYC, Intel Xeon).", "HSE06 band edges of a bulk crystal in our DFT code (22 atoms): 20 s on 60 vCPUs (AMD EPYC).", "HSE06 band edges of a bulk crystal in our DFT code (5 atoms): 6 s on 16 vCPUs (AMD EPYC).", "r²SCAN+rVV10 relaxation of a slab in our DFT code, 3 runs (66 to 136 atoms): 116 to 1,308 s each on 16 vCPUs (Intel Xeon).", "r²SCAN+rVV10 single point of a slab in our DFT code, 3 runs (66 to 136 atoms): 44 to 233 s each on 16 vCPUs (Intel Xeon)."]}